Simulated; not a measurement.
{"formula": "YNiIrGe2", "space_group": "P4/nmm", "property": "Bader charges", "method": {"name": "r²SCAN, with Bader's analysis of the density", "program": "our DFT code", "known_error": "In our tests on over 100 crystals, our DFT code's and VASP's mean charges of an element differed by 0.01 e in the median, and by about 0.3 e at most, in perchlorates, where our DFT code's match a calculation with all the electrons."}, "notes": ["Sites are numbered by element in the order of the structure's list, and are given only where an element's atoms differ by 0.05 e or more.", "A Bader charge is not an oxidation state: in a salt it's usually smaller, and in an alloy it also counts how the atoms share the space.", "Our own script averages the atoms' charges, and gives any maximum of the density on a bond between two like atoms of a non-metal or metalloid to those atoms.", "Electrons between the atoms, as in an electride, count as an atom's unless the density has a maximum there.", "The values leave out spin–orbit coupling."], "values": {"mean_charges_e": {"Y": 1.78, "Ni": -0.63, "Ir": -0.94, "Ge": -0.1}, "charges_of_unlike_sites_e": {"Ge1": -0.28, "Ge2": 0.07}, "mean_basin_volumes_Å3": {"Y": 14.9, "Ni": 14.8, "Ir": 20.4, "Ge": 16.2}}, "structure": {"origin_choice": 2, "cell": {"a": 4.119, "c": 9.731}, "sites": [["Y", "2c", 0.25, 0.25, 0.2578], ["Ni", "2c", 0.25, 0.25, 0.6207], ["Ir", "2a", 0.75, 0.25, 0], ["Ge", "2b", 0.75, 0.25, 0.5], ["Ge", "2c", 0.25, 0.25, 0.8583]], "relaxed_in": "r²SCAN", "starting_structure": "a guess, made by putting other elements into another crystal's structure, and relaxing or resizing it with learned potentials"}, "ground_state": {"method": "r²SCAN", "program": "our DFT code", "energy_above_hull_meV_per_atom": 0, "magnetic_order": "none"}, "run_times": {"this_property": ["Our DFT code, r²SCAN single point with Bader charges (10 atoms, 576 k-points): 43 s on 4 vCPUs (AMD EPYC)."]}}